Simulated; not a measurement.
{"subject": "Segregation of Ti to the Σ5 (001) twist boundary of Cu (fcc)", "series": ["Guests at the Σ5 (001) twist boundary of Cu (fcc), in which the guest changes", "Ti at the grain boundaries of Cu (fcc), in which the boundary changes", "Ti at the Σ5 (001) twist boundary of fcc metals, in which the host changes"], "method": "Plane-wave PAW r²SCAN, at a cutoff of 450 eV, with no spin–orbit coupling, zero-point energy or entropy. The periodic cell has 150 sites and one guest for every 0.64 nm² of the boundary, 8.0 Å from its images. Its size is fixed, and its second boundary, whose atoms are held, is 14.6 Å away. The learned potential PET-MAD proposed forms at the boundary from 35 starts. r²SCAN relaxed 7 of those forms, mostly the likeliest to be lowest. The perfect crystal, in a cell of 108 sites, was searched likewise. The starts had the guest both on sites and in holes, and an atom that it replaces goes to the perfect crystal. The boundary has more symmetry than the whole cell, so some of the forms that were relaxed may be near copies. Only the lowest of any that match is listed. A guest beside a vacancy wasn't tried, and a large one may lie lower there. Relaxations ran to 0.015 eV/Å, looser than the program's default, on 6 k-points with a Gaussian smearing of 0.25 eV. Each energy is a single point on 33 k-points, at a smearing of 0.15 eV, with a search for lower electronic states, extrapolated to no smearing. In those the program solves a few k-points and interpolates to the rest, which isn't its default, and the search's trials take a coarser mesh. The other cells' meshes are about as dense. The other methods are such single points on r²SCAN's lowest structures, scaled to their own volume of Cu: PBEsol (360 eV, lengths × 0.9964) and RPBE (360 eV, lengths × 1.0269). Neighbours are an element's atoms up to 1.25 times as far as its nearest. A segregation energy is a form's energy less that of the guest's lowest form in the perfect crystal, so a negative one means that the boundary binds it. Whether the guest would dissolve or precipitate isn't tested.", "known_errors": "In our tests on 14 cases in metals, twice the area moved the lowest segregation energy by 0.04 eV on average (6% of the mean size, and at most 0.20 eV), and the change in the work of separation by 0.05 eV on average (5% of the mean size, and at most 0.39 eV). Harder searches on other potentials found a form over 0.05 eV lower, in the bulk or at the boundary, in none of 40 random cases, and on the faces in 1 of 40.", "lab_check": "This sort missed its lab check, of segregation energies in metals. Differences between guests' enthalpies in one metal were off by 0.43 eV, or 139% of their measured size. The median of three of our higher-energy boundaries stood for a polycrystal. Ours is the lowest site's energy at 0 K, while a measurement is made hot, and averages over many sites.", "clean_boundary": {"method": "r²SCAN", "crystal": "fcc", "sigma": 5, "disorientation_deg": 36.87, "energy_J_m2": 0.824, "excess_volume_A": 0.3, "work_of_separation_J_m2": 2.66, "roomiest_hole_radius_A": 1.87, "roomiest_hole_radius_in_the_bulk_A": 1.79, "repeat_in_coincidence_cells": 1, "found_by": "A search of 11,328 trials on interatomic potentials, ranked by the learned PET-MAD, varied the grains' slide, the boundary's number of atoms and its repeat, at the crystal's composition. r²SCAN relaxed the lowest candidates, and this is the lowest of those that ended soundly, or the simplest that ties with it. Another form lies within 3% of its energy."}, "in_the_perfect_crystal": [{"form": "in place of Cu", "r²SCAN": {"site_without_the_guest": {"neighbours": "12 Cu at a mean 2.53 Å", "Voronoi_volume_A3": 11.4}, "guest_to_neighbours_A": {"Cu": [2.57, 2.57, 2.57, 2.57, 2.57, 2.57, 2.57, 2.57, 2.57, 2.57, 2.57, 2.57]}, "guest_Voronoi_volume_A3": 12.0, "largest_move_of_the_host_A": 0.04, "guest_Bader_charge_e": 1.39, "guest_Hirshfeld_moment_muB": 0.0}, "PBEsol": {"guest_Hirshfeld_moment_muB": 0.0}, "RPBE": {"guest_Hirshfeld_moment_muB": 0.0}}], "at_the_boundary": [{"form": "in place of Cu, 0.9 Å from the plane (the roomiest site)", "r²SCAN": {"site_without_the_guest": {"neighbours": "12 Cu at a mean 2.61 Å", "Voronoi_volume_A3": 13.0}, "guest_to_neighbours_A": {"Cu": [2.64, 2.65, 2.65, 2.66, 2.67, 2.67, 2.67, 2.67, 2.67, 2.67, 2.67, 2.67]}, "guest_Voronoi_volume_A3": 13.7, "largest_move_of_the_host_A": 0.07, "guest_Bader_charge_e": 1.4, "guest_Hirshfeld_moment_muB": 0.42, "segregation_energy_eV": -0.3}, "PBEsol": {"guest_Hirshfeld_moment_muB": 0.0}, "RPBE": {"guest_Hirshfeld_moment_muB": 0.0}}, {"form": "in place of Cu, 2.8 Å from the plane", "r²SCAN": {"site_without_the_guest": {"neighbours": "12 Cu at a mean 2.53 Å", "Voronoi_volume_A3": 11.5}, "guest_to_neighbours_A": {"Cu": [2.53, 2.54, 2.55, 2.57, 2.58, 2.58, 2.59, 2.59, 2.6, 2.61, 2.61, 2.65]}, "guest_Voronoi_volume_A3": 12.2, "largest_move_of_the_host_A": 0.09, "guest_Bader_charge_e": 1.39, "guest_Hirshfeld_moment_muB": 0.0, "segregation_energy_eV": -0.1}}, {"form": "in place of Cu, 2.9 Å from the plane (the tightest site)", "r²SCAN": {"site_without_the_guest": {"neighbours": "12 Cu at a mean 2.52 Å", "Voronoi_volume_A3": 11.3}, "guest_to_neighbours_A": {"Cu": [2.56, 2.56, 2.56, 2.56, 2.57, 2.57, 2.57, 2.57, 2.6, 2.6, 2.6, 2.6]}, "guest_Voronoi_volume_A3": 12.1, "largest_move_of_the_host_A": 0.12, "guest_Bader_charge_e": 1.39, "guest_Hirshfeld_moment_muB": 0.0, "segregation_energy_eV": 0.04}}], "lowest_form": {"segregation_energy_eV": {"r²SCAN": -0.3, "PBEsol": -0.29, "RPBE": -0.22}, "agreement": "The methods agree on the sign. In r²SCAN, PBEsol and RPBE the boundary binds the guest. They span 0.08 eV, or 27% of the largest."}, "cohesion": {"method": "The cell is parted at the weakest cut that was found for the clean boundary (others may be as weak) by 13 Å of vacuum, with a dipole correction, and relaxed. The change in the work of separation is the guest's energy on the faces less that in its lowest form at the boundary (Rice and Wang's measure), so a positive one strengthens it and a negative one embrittles it. This is ideal brittle parting, with no plasticity, and it matters only as far as the guest gathers there. r²SCAN relaxed 2 of the potential's forms on the faces.", "lab_check": "This sort passed its lab check, of the sign of a guest's effect on cohesion in metals. Most of those measurements are loose, and the size of the change is unchecked.", "with_the_guest_in_its_lowest_form_on_or_just_under_either_face": {"form": "in place of Cu, 1.6 Å beneath the outermost plane of a face", "r²SCAN": {"site_without_the_guest": {"neighbours": "12 Cu at a mean 2.52 Å", "Voronoi_volume_A3": 11.3}, "guest_to_neighbours_A": {"Cu": [2.53, 2.53, 2.53, 2.53, 2.57, 2.57, 2.57, 2.57, 2.6, 2.6, 2.6, 2.6]}, "guest_Voronoi_volume_A3": 11.9, "largest_move_of_the_host_A": 0.14, "guest_Bader_charge_e": 1.4, "guest_Hirshfeld_moment_muB": 0.0, "change_in_work_function_eV": -0.04, "segregation_energy_eV": -0.11}, "PBEsol": {"guest_Hirshfeld_moment_muB": 0.0}, "RPBE": {"guest_Hirshfeld_moment_muB": 0.0}, "change_in_work_of_separation_eV_per_guest": {"r²SCAN": 0.19, "PBEsol": 0.18, "RPBE": 0.12}, "at_this_coverage": {"r²SCAN": {"J_m2": 0.05, "percent_of_the_clean_work": 1.8}}, "agreement": "The methods agree on the sign. In r²SCAN, PBEsol and RPBE it raises the work of separation of the boundary. They span 0.07 eV, or 37% of the largest."}, "with_the_guest_left_where_that_cut_finds_it": {"form": "in place of Cu, 0.3 Å beyond the outermost plane of a face", "r²SCAN": {"site_without_the_guest": {"neighbours": "8 Cu at a mean 2.51 Å"}, "guest_off_that_site_A": 0.33, "guest_to_neighbours_A": {"Cu": [2.65, 2.65, 2.66, 2.66, 2.68, 2.68, 2.68, 2.68]}, "largest_move_of_the_host_A": 0.13, "guest_Bader_charge_e": 1.21, "guest_Hirshfeld_moment_muB": 1.42, "change_in_work_function_eV": -0.21, "segregation_energy_eV": 0.24}, "PBEsol": {"guest_Hirshfeld_moment_muB": 0.94}, "RPBE": {"guest_Hirshfeld_moment_muB": 1.36}, "change_in_work_of_separation_eV_per_guest": {"r²SCAN": 0.54, "PBEsol": 0.72, "RPBE": 0.75}, "at_this_coverage": {"r²SCAN": {"J_m2": 0.14, "percent_of_the_clean_work": 5.1}}, "agreement": "The methods agree on the sign. In r²SCAN, PBEsol and RPBE it raises the work of this parting, which isn't the easiest. They span 0.21 eV, or 28% of the largest."}}, "structure": {"about": "The lowest form at the boundary, relaxed in r²SCAN, in Å, from the guest outwards. The boundary is normal to z.", "cell": [[5.654, 5.654, 0.0], [-5.654, 5.654, 0.0], [-2.822, -0.526, 27.417]], "atoms": "Ti 0.00 0.00 0.00; Cu 0.52 -1.69 1.96; Cu -1.70 -0.51 1.96; Cu 1.70 0.54 1.97; Cu -0.52 1.72 1.96; Cu 2.38 1.19 -0.22; Cu 1.19 -2.38 -0.22; Cu 1.68 -0.56 -1.99; Cu 0.55 1.69 -1.99; Cu -1.20 2.38 -0.22; Cu -2.38 -1.19 -0.22; Cu -0.56 -1.69 -2.00; Cu -1.69 0.56 -2.00; Cu 1.09 3.28 -0.21; Cu 3.28 -1.10 -0.21; Cu -1.11 -3.29 -0.22; Cu -3.29 1.10 -0.22; Cu 0.00 0.01 3.73; Cu 0.00 0.00 -3.79; Cu -2.83 -2.82 1.74; Cu -2.83 2.84 1.73; Cu -0.50 -3.97 1.95; Cu 3.98 -0.49 1.95; Cu -3.99 0.51 1.95; Cu 0.50 4.00 1.95; Cu -1.16 -2.26 3.69; Cu 2.82 2.83 -2.03; Cu 2.27 -1.14 3.69; Cu 2.82 -2.83 -2.04; Cu 3.99 0.57 -1.97; Cu -0.57 3.99 -1.97; Cu 0.56 -3.99 -1.97; Cu -2.28 1.17 3.69; Cu -4.00 -0.57 -1.97; Cu 1.16 2.29 3.69; Cu 2.26 1.13 -3.78; Cu 1.12 -2.27 -3.78; Cu -1.13 2.26 -3.78; Cu -2.27 -1.13 -3.78; Cu 1.15 -3.38 3.70; Cu -3.40 -1.14 3.70; Cu 3.40 1.17 3.70; Cu -1.16 3.41 3.70; Cu 1.12 3.40 -3.79; Cu 3.40 -1.12 -3.79; Cu -3.41 1.12 -3.79; Cu -1.13 -3.41 -3.79; Cu 5.65 0.00 0.00; Cu 0.56 -1.69 5.48; Cu -1.70 -0.55 5.48; Cu 1.70 0.58 5.48; Cu -0.57 1.71 5.48; Cu 0.56 1.69 -5.57; Cu 1.69 -0.57 -5.57; Cu -0.57 -1.70 -5.57; Cu -1.70 0.56 -5.57; Cu -0.56 -3.93 5.49; Cu 3.94 -0.54 5.49; Cu -5.66 0.01 3.75; Cu -3.95 0.57 5.49; Cu -2.83 -2.81 5.50; Cu 0.56 3.96 5.49; Cu -2.83 2.84 5.50; Cu 5.65 0.00 -3.79; Cu 2.82 2.82 -5.56; Cu 2.82 -2.83 -5.56; Cu 3.95 0.56 -5.58; Cu -0.57 3.95 -5.58; Cu 0.56 -3.96 -5.58; Cu -3.96 -0.57 -5.58; Cu 0.00 0.01 7.26; Cu 0.00 0.00 -7.35; Cu -1.13 -2.24 7.27; Cu 2.26 -1.11 7.27; Cu 1.13 2.27 7.27; Cu -2.26 1.14 7.28; Cu -1.14 2.26 -7.35; Cu 2.26 1.13 -7.36; Cu 1.13 -2.27 -7.35; Cu -2.27 -1.14 -7.36; Cu 1.13 -3.38 7.27; Cu -3.39 -1.12 7.27; Cu -1.14 3.40 7.27; Cu 3.39 1.15 7.28; Cu 1.13 3.39 -7.36; Cu -3.39 1.13 -7.36; Cu -1.14 -3.39 -7.36; Cu 3.39 -1.14 -7.37; Cu -5.66 0.01 7.26; Cu 0.56 -1.68 9.04; Cu 1.69 0.58 9.05; Cu -1.70 -0.56 9.05; Cu -0.56 1.71 9.05; Cu 5.65 0.00 -7.36; Cu 0.56 1.69 -9.13; Cu 1.69 -0.57 -9.14; Cu -1.70 0.57 -9.14; Cu -0.56 -1.70 -9.14; Cu -0.56 -3.94 9.05; Cu 0.56 3.97 9.04; Cu 3.96 -0.56 9.05; Cu -2.83 -2.80 9.06; Cu -3.97 0.58 9.05; Cu -2.83 2.85 9.06; Cu 0.56 -3.96 -9.14; Cu -0.56 3.95 -9.15; Cu 3.95 0.57 -9.15; Cu 2.82 2.81 -9.15; Cu 2.82 -2.84 -9.15; Cu 1.69 5.08 -9.15; Cu 0.01 -0.01 10.85; Cu 0.01 0.02 -10.94; Cu -2.26 1.15 10.79; Cu 2.23 -1.13 10.85; Cu -1.11 -2.24 10.85; Cu 1.12 2.30 10.85; Cu -2.26 -1.14 -10.88; Cu 2.23 1.13 -10.95; Cu -1.11 2.25 -10.95; Cu 1.12 -2.29 -10.95; Cu 1.12 -3.35 10.85; Cu -1.11 3.42 10.85; Cu -3.42 -1.12 10.85; Cu 3.39 -1.14 -10.88; Cu 1.12 3.36 -10.95; Cu -3.42 1.13 -10.95; Cu -2.26 -4.51 10.79; Cu 4.55 2.25 -10.95; Cu -5.65 -0.01 10.85; Cu 5.66 0.02 -10.95; Cu -0.59 1.64 12.58; Cu 1.72 0.65 12.58; Cu -1.77 -0.53 12.58; Cu -0.59 -1.63 -12.68; Cu 1.72 -0.64 -12.68; Cu -1.77 0.54 -12.68; Cu 0.56 -1.68 12.80; Cu 0.56 1.68 -12.90; Cu 3.89 -0.53 12.58; Cu -2.76 2.82 12.58; Cu -2.76 -2.83 12.58; Cu -3.94 0.65 12.58; Cu -0.59 -4.01 12.58; Cu 3.89 0.54 -12.68; Cu 2.89 -2.81 -12.68; Cu 2.89 2.84 -12.68; Cu 0.56 -3.97 -12.90; Cu 1.72 5.02 -12.68; Cu 5.07 -1.63 -12.68; Cu -5.09 -1.68 12.80"}, "run_times": ["relaxations with the learned potential PET-MAD, which propose the guest's sites, 3 runs (108 to 150 atoms): 96 to 289 s each on 16 vCPUs (AMD EPYC, Intel Xeon).", "r²SCAN relaxation, 4 runs (108 to 109 atoms): 95 to 452 s each on 8 vCPUs (AMD EPYC).", "r²SCAN single point, with a search for lower electronic states, in the DFT code, 4 runs (108 to 150 atoms): 354 to 1,585 s each on 16 vCPUs (AMD EPYC, Intel Xeon).", "PBEsol stresses of the perfect crystal, for its lattice, in the DFT code (1 atoms): 4 s on 16 vCPUs (AMD EPYC).", "PBEsol single point, with a search for lower electronic states, in the DFT code, 2 runs (108 atoms): 319 to 601 s each on 8 vCPUs (AMD EPYC).", "RPBE stresses of the perfect crystal, for its lattice, in the DFT code (1 atoms): 5 s on 16 vCPUs (AMD EPYC).", "RPBE single point, with a search for lower electronic states, in the DFT code, 2 runs (108 atoms): 466 to 1,300 s each on 8 vCPUs (AMD EPYC).", "r²SCAN relaxation (150 atoms): 11 s on one H200.", "r²SCAN relaxation, 9 runs (150 atoms): 279 to 690 s each on 16 vCPUs (AMD EPYC, Intel Xeon).", "r²SCAN single point, with a search for lower electronic states, in the DFT code, 7 runs (150 atoms): 632 to 1,333 s each on 32 vCPUs (AMD EPYC, Intel Xeon).", "PBEsol single point, with a search for lower electronic states, in the DFT code, 3 runs (150 atoms): 28 to 39 s each on one H100.", "PBEsol single point, with a search for lower electronic states, in the DFT code (150 atoms): 820 s on 16 vCPUs (AMD EPYC).", "RPBE single point, with a search for lower electronic states, in the DFT code, 3 runs (150 atoms): 36 to 42 s each on one H100.", "RPBE single point, with a search for lower electronic states, in the DFT code (150 atoms): 862 s on 16 vCPUs (AMD EPYC).", "r²SCAN relaxation, 3 runs (150 atoms): 22 to 63 s each on one H100.", "r²SCAN single point, with a search for lower electronic states, in the DFT code, 2 runs (150 atoms): 54 to 154 s each on one H100.", "PBEsol single point, with a search for lower electronic states, in the DFT code (150 atoms): 29 s on one H200.", "RPBE single point, with a search for lower electronic states, in the DFT code (150 atoms): 31 s on one H200."]}